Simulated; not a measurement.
{"formula": "Ba4Ta2WO12", "space_group": "R3m", "property": "effective masses", "method": {"name": "r²SCAN without spin–orbit coupling or phonons, as the bare bands' conductivity masses, averaged over each edge's carriers at 300 K", "program": "The DFT code and BoltzTraP2 26.3.1", "known_error": "We have no test on bands as narrow as its holes', whose masses depend strongly on the functional, and whose real carriers often hop as small polarons, while in our tests the electrons' masses of 12 semiconductors were 8% off HSE06's."}, "notes": ["A carrier's mass is the harmonic mean over directions.", "The distance to the next band is the least at one k-point, among the states within 0.1 eV of the edge.", "Spin–orbit coupling on its heavy atoms can change the masses markedly.", "The remaining notes are on the crystal's structure and ground state.", "In a wide-gap oxide of Ti, V, Nb, Ta, Mo or W, the gap in r²SCAN is typically 0 to 15% below the measured edge of absorption, by our tests.", "With spin–orbit coupling a gap in r²SCAN is usually too narrow, so it needn't be nearer the real one than the gap without."], "structure": {"cell": {"a": 5.779, "c": 28.181}, "sites": [["Ba", "3a", 0, 0, 0], ["Ba", "3a", 0, 0, 0.1505], ["Ba", "3a", 0, 0, 0.4218], ["Ba", "3a", 0, 0, 0.5782], ["Ta", "3a", 0, 0, 0.2883], ["Ta", "3a", 0, 0, 0.7105], ["W", "3a", 0, 0, 0.8671], ["O", "9b", 0.1634, 0.8366, 0.7418], ["O", "9b", 0.1639, 0.8361, 0.3269], ["O", "9b", 0.1654, 0.8346, 0.9137], ["O", "9b", 0.1754, 0.8246, 0.5026]], "relaxed_in": "r²SCAN", "starting_structure": "a guess, made by putting other elements into another crystal's structure, and relaxing or resizing it with learned potentials"}, "values": {"electron_mass_mₑ": 1.6, "electron_masses_by_direction_mₑ": {"in the ab plane": 1.1, "along c": 6.7}, "electron_density_of_states_mass_mₑ": 1.6, "effective_density_of_conduction_states_at_300_K_per_cm3": 5e+19, "conduction_bottom_at": "Γ", "distance_to_the_next_conduction_band_eV": 0.11, "hole_mass_mₑ": 5.3, "hole_masses_by_direction_mₑ": {"in the ab plane": 3.9, "along c": 18}, "hole_density_of_states_mass_mₑ": 8.2, "effective_density_of_valence_states_at_300_K_per_cm3": 5.9e+20, "valence_top_at": "Γ", "distance_to_the_next_valence_band_eV": 0.0}, "ground_state": {"method": "r²SCAN", "program": "dft", "energy_above_hull_meV_per_atom": 0, "magnetic_order": "none"}, "run_times": {"this_property": ["r²SCAN single point with band energies (19 atoms, 32 k-points, bands at 28 k-points): 21 s on 4 vCPUs (AMD EPYC).", "r²SCAN single point with band energies, 4 runs (19 atoms, 32 k-points): from 24 s (bands at 149 k-points) to 57 s (bands at 320 k-points) on 16 vCPUs (AMD EPYC), summing to 2.3 min.", "BoltzTraP2, band interpolation and Boltzmann transport (19 atoms, 9 bands, 292 irreducible k-points): 6 s on 4 vCPUs (AMD EPYC).", "Together these used 38 vCPU-minutes."]}}